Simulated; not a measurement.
{"material": "P4₂/mnm SnO₂(100) on R-3m KLaO₂(0001)", "family": "junctions of semiconductors and insulators", "design": {"substrate": "KLaO2", "film": "SnO2", "fit": 1}, "method": "One abrupt interface between two stoichiometric slabs in vacuum, at 0 K, with the film strained to the substrate. Indices are on the axes of each space group's standard setting. Each crystal was relaxed beforehand in r²SCAN+rVV10 in VASP. The learned potential PET-MAD ranked its faces and endings, and with D3 chose the arrangement, and but for magnetic metals and some other magnets set the film's thinning and inner displacements and each slab's far face, which DFT holds as they are. r²SCAN+rVV10 in our DFT code (PAW, 480 eV, dipole correction) relaxed up to 6 Å on each side of the interface, and the same atoms of each slab alone, for up to three pairs of endings. The values are those of the pair with the highest work of separation less the cost of its two cuts, which is the potential's less what the bare slabs gain in DFT. Band edges are those of the unstrained bulk crystals in HSE06, plus any spin–orbit shift from r²SCAN in VASP, lined up by the atoms' potentials in each slab's middle, and followed to the interface along any field there.", "check_against_measurements": {"summary": "The valence offsets were compared with published measurements on 103 pairs, whatever face was measured, and the conduction offsets on 40, many of them derived from measured gaps. They were 0.91 and 0.93 eV off (root mean square). Half of the valence offsets were within 0.38 eV, but 19 missed by over 1 eV, and the worst by 3.9 eV. Sorted afterwards, those with a face that is said to be made neutral by a partly filled plane, or with a warning of a field, did no better than predicting no change, and those with a gap of over 6 eV were about 1.2 eV off. The work and the dipole are unchecked. About a fifth of the library was added after this comparison: most of its magnets, ordered alloys and semimetals, every crystal of over 24 atoms, and those with Pr, Nd or a noble gas.", "properties": {"valence offset": {"bar": "missed, with a mean error in a change of 0.92 eV, against a bar of 0.35 and 1.76 for predicting no change", "least_change_taken_as_resolved": "0.95 eV"}, "conduction offset": {"bar": "missed, with a mean error in a change of 0.70 eV, against a bar of 0.35 and 1.42 for predicting no change", "least_change_taken_as_resolved": "0.95 eV"}}}, "known_limit": "Our DFT code often warns that a k-mesh, which is shifted off Γ, lacks the crystal's symmetry. For 107 bulk crystals with that warning, the HSE06 gaps were within 0.1 eV of VASP's. Its effect on the slabs is untested.", "warnings": ["Nothing tests how far the two crystals would react in time, or whether this interface could be grown. Other faces, endings or oxygen contents can give very different values."], "caution": "Some of these results are doubtful; see the notes after them.", "substrate": {"formula": "KLaO2", "space_group": "R-3m", "lattice_lengths_A": [3.703, 3.703, 18.497], "face": "(0001)", "cells_in_the_ending": 2, "outer_planes_before_relaxing": "K, O₂ at 1.9 Å", "on_the_relaxed_bare_face": "each element's outermost atom lies at a depth of 0.0 Å for K, 1.5 Å for O and 2.7 Å for La", "hse06_gap_eV": 5.13, "r2scan_rvv10_gap_without_spin_orbit_coupling_eV": 4.18, "spin_orbit_coupling_included": true, "bare_ionisation_energy_eV": 2.53, "bare_electron_affinity_eV": -2.6}, "film": {"formula": "SnO2", "space_group": "P4_2/mnm", "lattice_lengths_A": [4.752, 4.752, 3.205], "face": "(100)", "cells_in_the_ending": 1, "outer_planes_before_relaxing": "O, Sn at 0.9 Å, O at 1.8 Å, O at 2.4 Å", "on_the_relaxed_bare_face": "each element's outermost atom lies at a depth of 0.0 Å for O and 1.0 Å for Sn", "note": "The lattice lengths are the unstrained crystal's, and the bare levels the strained film's.", "hse06_gap_eV": 2.85, "r2scan_rvv10_gap_without_spin_orbit_coupling_eV": 1.75, "spin_orbit_coupling_included": true, "bare_ionisation_energy_eV": 9.38, "bare_electron_affinity_eV": 6.53}, "fit": "6 cells of SnO₂(100) on 8 of KLaO₂(0001), with [001] along [1-100], in 95.0 Å² and 240 atoms; the film is strained by +3.9% and +0.1% in the plane and −2.5% along its normal", "values": {"valence_offset_eV": -2.88, "conduction_offset_eV": -5.16, "work_of_separation_J_per_m2": 0.54, "shortest_distance_across_A": 2.76, "interface_dipole_eV": 3.98, "alignment": "a broken gap (type III), with the lower conduction edge in SnO₂ and the higher valence edge in KLaO₂"}, "standard_errors": {"valence_offset_eV": 0.2, "conduction_offset_eV": 0.2, "interface_dipole_eV": 0.2}, "definitions": {"valence_offset_eV": "The film's valence edge less the substrate's.", "conduction_offset_eV": "The film's conduction edge less the substrate's.", "work_of_separation_J_per_m2": "The energy to part the interface into two relaxed slabs, with the film still strained.", "shortest_distance_across_A": "The shortest distance between an atom of the substrate and one of the film.", "interface_dipole_eV": "How far joining raises the film's levels against the substrate's, from where a common vacuum level puts them.", "standard_errors": "Rough allowances for tied endings, a field in a slab, charge in r²SCAN's bands or a semimetal's gap on the k-mesh. They aren't statistical, and leave out the method's own error."}, "search": ["the learned potential PET-MAD, with D3's dispersion, relaxed 32 placings, and has a work of separation of 0.99 J/m² for this one", "KLaO₂(0001) is made neutral by a partly filled outer plane, and ends, before relaxing and in 2 cells of its face, in K, O₂ at 1.9 Å", "SnO₂ ends, before relaxing and in one cell of its face, in O, Sn at 0.9 Å, O at 1.8 Å, O at 2.4 Å"], "other_endings": [], "bonding": "shortest distance across 2.76 Å (O–K, the film's atom first); contacts within 1.17 times their covalent radii and 0.7 Å of both atoms' shortest: O–K 6.3 per nm² at 2.76–3.13 Å, Sn–K 2.1 per nm² at 3.50–3.73 Å", "structure": {"cell_A": [[-5.555, -3.207, 0.0], [7.407, -12.829, 0.0], [0.0, 0.0, 51.84]], "symbols": "K O O La La O O K K O O La La O O K K O O La La O O K K O O La La O O K K O O La La O O K K O O La La O O K K O O La La O O K K O O La La O O K K O O La La O O K K O O La La O O K K O O La La O O K K O O La La O O K O Sn O O Sn O O Sn O O Sn O O Sn O O Sn O O Sn O O Sn O O Sn O O Sn O O Sn O O Sn O O Sn O O Sn O O Sn O O Sn O O Sn O O Sn O O Sn O O Sn O O Sn O O Sn O O Sn O O Sn O O Sn O O Sn O O Sn O O Sn O O Sn O O Sn O O Sn O O Sn O O Sn O O Sn O O Sn O O Sn O O Sn O O Sn O O Sn O O Sn O O Sn O O Sn O O Sn O O Sn O O Sn O O Sn O O Sn O O Sn O", "substrate_atoms": 96, "positions_from_the_learned_potential_A": [[1.69, -9.72, 6.55], [0.06, -10.66, 8.31], [1.74, -7.55, 8.11], [3.71, -8.55, 9.25], [-0.02, -8.56, 9.49], [1.89, -9.6, 10.63], [3.64, -6.45, 10.55], [1.85, -7.48, 12.45], [-0.0, -10.69, 12.45], [-0.0, -8.55, 14.34], [3.7, -8.55, 14.34], [-1.85, -9.62, 15.54], [1.85, -9.62, 15.54], [1.85, -7.48, 16.74], [0.0, -10.69, 16.74], [3.7, -8.55, 18.62], [-0.0, -8.55, 18.62], [1.81, -9.63, 20.36], [-1.8, -9.58, 20.45], [-0.01, -10.69, 21.77], [1.86, -7.48, 21.59], [3.65, -8.59, 22.66], [0.09, -8.49, 22.84], [1.96, -9.57, 24.63], [-0.17, -6.51, 6.55], [-1.79, -7.45, 8.31], [-0.11, -4.34, 8.11], [1.86, -5.34, 9.25], [-1.87, -5.35, 9.49], [0.04, -6.39, 10.63], [1.79, -3.24, 10.55], [-0.0, -4.28, 12.45], [-1.85, -7.48, 12.45], [-1.85, -5.35, 14.34], [1.85, -5.35, 14.34], [-3.7, -6.41, 15.54], [-0.0, -6.41, 15.54], [0.0, -4.28, 16.74], [-1.85, -7.48, 16.74], [1.85, -5.35, 18.62], [-1.85, -5.35, 18.62], [-0.03, -6.43, 20.37], [-3.65, -6.38, 20.44], [-1.86, -7.49, 21.8], [0.01, -4.27, 21.55], [1.78, -5.37, 22.69], [-1.75, -5.27, 22.84], [0.09, -6.17, 24.71], [-2.02, -3.3, 6.55], [-3.65, -4.24, 8.31], [5.44, -13.96, 8.11], [0.0, -2.13, 9.25], [3.69, -14.97, 9.49], [-1.81, -3.18, 10.63], [-0.06, -0.04, 10.55], [-1.85, -1.07, 12.45], [-3.7, -4.28, 12.45], [-3.7, -2.14, 14.34], [-0.0, -2.14, 14.34], [1.85, -16.04, 15.54], [-1.85, -3.21, 15.54], [-1.85, -1.07, 16.74], [-3.7, -4.28, 16.74], [-0.0, -2.14, 18.62], [3.7, -14.97, 18.62], [-1.88, -3.23, 20.35], [-5.5, -3.18, 20.42], [-3.71, -4.29, 21.77], [-1.84, -1.07, 21.54], [-0.07, -2.17, 22.68], [-3.59, -2.1, 22.82], [-1.71, -3.15, 24.62], [3.54, -12.93, 6.55], [1.91, -13.86, 8.31], [3.59, -10.75, 8.11], [5.56, -11.75, 9.25], [1.84, -11.76, 9.49], [3.75, -12.8, 10.63], [5.49, -9.66, 10.55], [3.7, -10.69, 12.45], [1.85, -13.9, 12.45], [1.85, -11.76, 14.34], [5.55, -11.76, 14.34], [-0.0, -12.83, 15.54], [3.7, -12.83, 15.54], [3.7, -10.69, 16.74], [1.85, -13.9, 16.74], [5.55, -11.76, 18.62], [1.85, -11.76, 18.62], [3.67, -12.85, 20.35], [0.05, -12.8, 20.43], [1.84, -13.91, 21.76], [3.71, -10.69, 21.55], [5.5, -11.8, 22.64], [1.95, -11.72, 22.81], [3.89, -12.85, 24.57], [0.51, -7.1, 45.29], [-1.17, -7.4, 44.25], [-0.33, -5.65, 43.38], [-0.44, -8.67, 42.82], [1.43, -8.69, 41.91], [-1.96, -6.02, 40.99], [0.66, -7.35, 40.53], [-1.19, -7.35, 39.6], [-0.27, -5.74, 38.68], [-0.42, -8.68, 38.21], [1.43, -8.69, 37.29], [-1.96, -6.03, 36.36], [0.66, -7.36, 35.89], [-1.19, -7.35, 34.97], [-0.27, -5.74, 34.05], [-0.42, -8.68, 33.58], [1.43, -8.69, 32.66], [-1.98, -5.99, 31.67], [0.66, -7.37, 31.23], [-1.2, -7.35, 30.36], [-0.25, -5.78, 29.36], [-0.49, -8.61, 28.89], [1.44, -8.71, 28.1], [-2.14, -5.62, 26.84], [-1.96, -2.82, 45.29], [-3.64, -3.13, 44.25], [4.61, -14.2, 43.38], [-2.91, -4.39, 42.82], [-1.04, -4.41, 41.91], [2.97, -14.57, 40.99], [-1.81, -3.08, 40.53], [-3.66, -3.08, 39.6], [4.67, -14.3, 38.68], [-2.89, -4.41, 38.21], [-1.04, -4.42, 37.29], [2.97, -14.58, 36.36], [-1.81, -3.09, 35.89], [-3.66, -3.08, 34.97], [4.67, -14.3, 34.05], [-2.89, -4.41, 33.58], [-1.04, -4.42, 32.66], [2.96, -14.55, 31.67], [-1.8, -3.09, 31.22], [-3.67, -3.08, 30.36], [4.69, -14.33, 29.36], [-2.96, -4.34, 28.88], [-1.03, -4.44, 28.08], [2.8, -14.18, 26.87], [2.98, -11.37, 45.29], [1.3, -11.68, 44.25], [2.14, -9.92, 43.38], [2.03, -12.94, 42.82], [3.9, -12.97, 41.91], [0.51, -10.3, 40.99], [3.13, -11.63, 40.53], [1.27, -11.63, 39.6], [2.2, -10.02, 38.68], [2.04, -12.96, 38.21], [3.9, -12.97, 37.29], [0.5, -10.3, 36.36], [3.13, -11.64, 35.89], [1.27, -11.63, 34.97], [2.2, -10.02, 34.05], [2.04, -12.96, 33.58], [3.9, -12.97, 32.66], [0.49, -10.27, 31.67], [3.13, -11.64, 31.23], [1.27, -11.63, 30.37], [2.22, -10.05, 29.37], [1.98, -12.89, 28.9], [3.91, -12.99, 28.09], [0.33, -9.93, 26.89], [-2.27, -8.7, 45.29], [1.61, -5.8, 44.25], [-3.11, -7.25, 43.38], [2.34, -7.06, 42.82], [-1.35, -10.29, 41.91], [0.81, -4.42, 40.99], [-2.12, -8.96, 40.53], [1.58, -5.75, 39.6], [-3.05, -7.35, 38.68], [2.35, -7.08, 38.21], [-1.35, -10.3, 37.29], [0.81, -4.42, 36.36], [-2.12, -8.97, 35.89], [1.58, -5.75, 34.97], [-3.05, -7.35, 34.05], [2.35, -7.08, 33.58], [-1.35, -10.3, 32.66], [0.8, -4.39, 31.67], [-2.12, -8.95, 31.25], [1.59, -5.74, 30.36], [-3.04, -7.37, 29.33], [2.32, -6.99, 28.89], [-1.32, -10.35, 28.0], [0.56, -4.07, 26.85], [-4.74, -4.43, 45.29], [-0.86, -1.52, 44.25], [1.83, -15.8, 43.38], [-0.13, -2.79, 42.82], [-3.82, -6.02, 41.91], [5.75, -12.97, 40.99], [-4.59, -4.68, 40.53], [-0.89, -1.48, 39.6], [1.89, -15.9, 38.68], [-0.12, -2.8, 38.21], [-3.82, -6.02, 37.29], [5.75, -12.97, 36.36], [-4.59, -4.69, 35.89], [-0.89, -1.48, 34.97], [1.89, -15.9, 34.05], [-0.12, -2.8, 33.58], [-3.82, -6.02, 32.66], [5.74, -12.94, 31.67], [-4.59, -4.68, 31.24], [-0.88, -1.47, 30.36], [1.9, -15.93, 29.34], [-0.15, -2.71, 28.88], [-3.78, -6.07, 27.97], [5.51, -12.63, 26.87], [0.2, -12.98, 45.29], [4.08, -10.08, 44.25], [-0.64, -11.52, 43.38], [4.81, -11.34, 42.82], [1.12, -14.57, 41.91], [3.28, -8.69, 40.99], [0.35, -13.23, 40.53], [4.05, -10.03, 39.6], [-0.58, -11.62, 38.68], [4.82, -11.36, 38.21], [1.12, -14.57, 37.29], [3.28, -8.7, 36.36], [0.35, -13.24, 35.89], [4.05, -10.03, 34.97], [-0.58, -11.62, 34.05], [4.82, -11.36, 33.58], [1.12, -14.57, 32.66], [3.27, -8.66, 31.67], [0.35, -13.23, 31.25], [4.06, -10.02, 30.37], [-0.57, -11.64, 29.35], [4.79, -11.27, 28.89], [1.15, -14.62, 27.99], [3.03, -8.35, 26.88]], "relaxed_positions_A": [[1.69, -9.72, 6.55], [0.06, -10.66, 8.31], [1.74, -7.55, 8.11], [3.71, -8.55, 9.25], [-0.02, -8.56, 9.49], [1.89, -9.6, 10.63], [3.64, -6.45, 10.55], [1.85, -7.48, 12.45], [0.0, -10.69, 12.45], [0.0, -8.55, 14.34], [3.7, -8.55, 14.34], [-1.85, -9.62, 15.54], [1.85, -9.62, 15.54], [1.85, -7.48, 16.74], [0.0, -10.69, 16.74], [3.7, -8.55, 18.62], [0.0, -8.55, 18.62], [1.79, -9.65, 20.43], [-1.79, -9.58, 20.55], [-0.01, -10.7, 21.84], [1.85, -7.48, 21.61], [3.63, -8.61, 22.72], [0.11, -8.48, 22.93], [2.01, -9.57, 24.62], [-0.17, -6.51, 6.55], [-1.79, -7.45, 8.31], [-0.11, -4.34, 8.11], [1.86, -5.34, 9.25], [-1.87, -5.35, 9.49], [0.04, -6.39, 10.63], [1.79, -3.24, 10.55], [0.0, -4.28, 12.45], [-1.85, -7.48, 12.45], [-1.85, -5.35, 14.34], [1.85, -5.35, 14.34], [-3.7, -6.41, 15.54], [0.0, -6.41, 15.54], [0.0, -4.28, 16.74], [-1.85, -7.48, 16.74], [1.85, -5.35, 18.62], [-1.85, -5.35, 18.62], [-0.05, -6.45, 20.44], [-3.64, -6.38, 20.53], [-1.86, -7.49, 21.87], [0.01, -4.28, 21.58], [1.76, -5.38, 22.75], [-1.73, -5.26, 22.91], [0.11, -6.19, 24.71], [-2.02, -3.3, 6.55], [-3.65, -4.24, 8.31], [5.44, -13.96, 8.11], [0.0, -2.13, 9.25], [3.69, -14.97, 9.49], [-1.81, -3.18, 10.63], [-0.06, -0.04, 10.55], [-1.85, -1.07, 12.45], [-3.7, -4.28, 12.45], [-3.7, -2.14, 14.34], [0.0, -2.14, 14.34], [1.85, -16.04, 15.54], [-1.85, -3.21, 15.54], [-1.85, -1.07, 16.74], [-3.7, -4.28, 16.74], [0.0, -2.14, 18.62], [3.7, -14.97, 18.62], [-1.9, -3.24, 20.41], [-5.49, -3.18, 20.51], [-3.71, -4.28, 21.84], [-1.84, -1.07, 21.55], [-0.09, -2.18, 22.73], [-3.57, -2.08, 22.89], [-1.67, -3.1, 24.62], [3.54, -12.93, 6.55], [1.91, -13.86, 8.31], [3.59, -10.75, 8.11], [5.56, -11.75, 9.25], [1.84, -11.76, 9.49], [3.75, -12.8, 10.63], [5.49, -9.66, 10.55], [3.7, -10.69, 12.45], [1.85, -13.9, 12.45], [1.85, -11.76, 14.34], [5.55, -11.76, 14.34], [0.0, -12.83, 15.54], [3.7, -12.83, 15.54], [3.7, -10.69, 16.74], [1.85, -13.9, 16.74], [5.55, -11.76, 18.62], [1.85, -11.76, 18.62], [3.65, -12.86, 20.41], [0.06, -12.79, 20.52], [1.84, -13.91, 21.83], [3.71, -10.69, 21.57], [5.48, -11.81, 22.7], [1.98, -11.71, 22.9], [3.9, -12.81, 24.57], [0.5, -7.09, 45.27], [-1.17, -7.4, 44.22], [-0.33, -5.64, 43.36], [-0.44, -8.66, 42.8], [1.42, -8.68, 41.89], [-1.97, -6.01, 40.97], [0.65, -7.34, 40.51], [-1.2, -7.35, 39.58], [-0.27, -5.74, 38.66], [-0.43, -8.68, 38.19], [1.42, -8.68, 37.27], [-1.97, -6.02, 36.34], [0.65, -7.35, 35.87], [-1.2, -7.35, 34.95], [-0.27, -5.74, 34.03], [-0.43, -8.68, 33.56], [1.42, -8.68, 32.63], [-1.98, -6.0, 31.68], [0.66, -7.36, 31.22], [-1.21, -7.35, 30.33], [-0.27, -5.75, 29.37], [-0.5, -8.59, 28.85], [1.44, -8.71, 28.06], [-2.11, -5.68, 26.85], [-1.97, -2.81, 45.27], [-3.64, -3.12, 44.22], [4.6, -14.19, 43.36], [-2.91, -4.38, 42.8], [-1.05, -4.4, 41.89], [2.97, -14.56, 40.97], [-1.82, -3.07, 40.51], [-3.67, -3.07, 39.58], [4.66, -14.29, 38.66], [-2.9, -4.4, 38.19], [-1.05, -4.41, 37.27], [2.97, -14.57, 36.34], [-1.81, -3.08, 35.87], [-3.67, -3.07, 34.95], [4.66, -14.29, 34.03], [-2.9, -4.4, 33.56], [-1.05, -4.41, 32.63], [2.96, -14.55, 31.68], [-1.81, -3.09, 31.22], [-3.67, -3.08, 30.33], [4.67, -14.3, 29.38], [-2.97, -4.32, 28.85], [-1.03, -4.44, 28.05], [2.82, -14.22, 26.87], [2.97, -11.37, 45.27], [1.3, -11.67, 44.22], [2.14, -9.91, 43.36], [2.03, -12.93, 42.8], [3.89, -12.96, 41.89], [0.5, -10.29, 40.97], [3.12, -11.62, 40.51], [1.27, -11.62, 39.58], [2.19, -10.01, 38.66], [2.04, -12.95, 38.19], [3.89, -12.96, 37.27], [0.5, -10.29, 36.34], [3.12, -11.63, 35.87], [1.27, -11.62, 34.95], [2.19, -10.01, 34.03], [2.04, -12.95, 33.56], [3.89, -12.96, 32.63], [0.49, -10.27, 31.68], [3.13, -11.64, 31.23], [1.27, -11.63, 30.34], [2.2, -10.02, 29.38], [1.97, -12.87, 28.87], [3.91, -12.99, 28.06], [0.37, -9.97, 26.89], [-2.27, -8.69, 45.27], [1.61, -5.79, 44.22], [-3.11, -7.24, 43.36], [2.33, -7.05, 42.8], [-1.36, -10.28, 41.89], [0.81, -4.41, 40.97], [-2.13, -8.95, 40.51], [1.58, -5.74, 39.58], [-3.05, -7.34, 38.66], [2.35, -7.07, 38.19], [-1.35, -10.29, 37.27], [0.81, -4.41, 36.34], [-2.12, -8.96, 35.87], [1.58, -5.74, 34.95], [-3.05, -7.34, 34.03], [2.35, -7.07, 33.56], [-1.35, -10.29, 32.63], [0.8, -4.39, 31.68], [-2.13, -8.95, 31.24], [1.58, -5.74, 30.33], [-3.06, -7.34, 29.34], [2.31, -6.97, 28.86], [-1.31, -10.35, 27.95], [0.57, -4.11, 26.84], [-4.74, -4.42, 45.27], [-0.86, -1.52, 44.22], [1.83, -15.79, 43.36], [-0.13, -2.78, 42.8], [-3.82, -6.01, 41.89], [5.75, -12.96, 40.97], [-4.6, -4.67, 40.51], [-0.89, -1.47, 39.58], [1.89, -15.89, 38.66], [-0.12, -2.8, 38.19], [-3.82, -6.01, 37.27], [5.75, -12.97, 36.34], [-4.59, -4.68, 35.87], [-0.89, -1.47, 34.95], [1.89, -15.89, 34.03], [-0.12, -2.8, 33.56], [-3.82, -6.01, 32.63], [5.74, -12.95, 31.68], [-4.59, -4.68, 31.24], [-0.88, -1.47, 30.33], [1.88, -15.9, 29.35], [-0.16, -2.7, 28.85], [-3.79, -6.08, 27.93], [5.53, -12.67, 26.88], [0.19, -12.97, 45.27], [4.07, -10.07, 44.22], [-0.64, -11.52, 43.36], [4.8, -11.33, 42.8], [1.11, -14.56, 41.89], [3.28, -8.68, 40.97], [0.34, -13.22, 40.51], [4.05, -10.02, 39.58], [-0.58, -11.62, 38.66], [4.82, -11.35, 38.19], [1.11, -14.56, 37.27], [3.28, -8.69, 36.34], [0.35, -13.23, 35.87], [4.05, -10.02, 34.95], [-0.58, -11.62, 34.03], [4.82, -11.35, 33.56], [1.11, -14.56, 32.63], [3.27, -8.67, 31.68], [0.34, -13.22, 31.25], [4.05, -10.02, 30.34], [-0.59, -11.62, 29.36], [4.78, -11.25, 28.86], [1.15, -14.62, 27.95], [3.07, -8.4, 26.88]], "largest_force_eV_per_A": 0.019}, "notes_on_the_results": {"warnings": ["Alone, the slab of KLaO₂ has states deep in its gap, as a face that isn't fully reconstructed does. Its bare levels, the dipole and the work may therefore be far from a real surface's, and so may the line-up where the crystals hardly bond.", "The slab of SnO₂ carries a field, by which its levels are put 0.29 eV lower at the interface than in its middle. The values are less sure for that.", "In r²SCAN's narrower gaps the two crystals' bands overlap, so charge that passes between them may make the offsets too small."]}, "run_times": ["structure search with the learned potential PET-MAD and D3 (240 atoms): 643 s on 16 vCPUs (AMD EPYC).", "r²SCAN+rVV10 potentials and edges of a bulk crystal in our DFT code, 2 runs (4 to 6 atoms): 4 to 6 s each on 16 vCPUs (AMD EPYC, Intel Xeon).", "HSE06 band edges of a bulk crystal in our DFT code, 2 runs (4 to 6 atoms): 5 to 6 s each on 16 vCPUs (AMD EPYC).", "r²SCAN+rVV10 relaxation of a slab in our DFT code, 3 runs (96 to 240 atoms): 195 to 2,816 s each on 16 vCPUs (AMD EPYC).", "r²SCAN+rVV10 single point of a slab in our DFT code, 3 runs (96 to 240 atoms): 65 to 370 s each on 16 vCPUs (AMD EPYC)."]}